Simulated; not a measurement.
{"film": "amorphous Ga–Zn oxide (Ga:Zn = 1:1)", "defect": "one added F", "series": "Added F atoms in amorphous Ga–Zn oxide (Ga:Zn = 1:1), from site to site", "method": "Plane-wave PAW DFT in our DFT code, at the one k-point (¼, ¼, ¼) and at the film's own fixed lattice. r²SCAN found the structures, with the middle of a smooth cutoff at 330 eV in the searches and then at 540 eV. HSE06, DD-PBE0 and HISS are single points at those structures, at 510 eV. DD-PBE0 has 1/ε∞ = 0.306 of exact exchange, by the film's calculated ε∞, and HISS is a double range-separated hybrid. An even number of electrons was relaxed without spin, and then tested for a lower magnetic state in r²SCAN, but not in the hybrids. \"HSE06, relaxed\" is no single point, but has each structure converged again in HSE06. At each charge DFT relaxed starting structures about the site. Where a first round of those gave a form of the wanted sort, with an even number of electrons, a learned potential proposed more. The lowest form of that sort was taken, which needn't be the lowest in the cell. Where hops were searched, it then settled, step by step, into any lower minimum that it reaches with its charge kept, either over less than 0.2 eV or, if that minimum is no hop away, by a way no higher than its lowest hop. The film wasn't annealed about it. Only the ion F⁻ was searched, between the film's atoms or in the place of an O that it pushes out. The first starts lay within about 3.5 Å of the chosen O, and were followed wherever they relaxed to. A hop moves the defect by over 1.5 Å, or changes which anions are bonded to each other. It keeps its charge all the way, and in r²SCAN has a barrier back of at least 0.15 eV. Ways on which the charge leaves for a band weren't aimed at, and don't count. A move of under 2.5 Å counts only if the ion both loses a metal and gains one. Changing places with an O was hardly searched. A hop may only cross the void that it's in, and leaving that can take several times as much, so the lowest doesn't show how mobile it is. A hop's barrier is r²SCAN's highest saddle over the start, with no zero-point energy or correction for images. Where it has several, those within 0.1 eV of that one were tested too, and some lower ones, as where its prefactor is large. Its rate adds the waiting time over any of them that lengthens the wait by a quarter or more in some method. An untested one may still be the slowest. A rate is along that one way, and counts no time in any minimum but the start. A hop's end may fall further. A single hop may be undone, so these aren't the activation energies of diffusion. Climbing-image nudged elastic bands (NEBs) ran towards the likeliest neighbouring minima. A saddle was sought at each hump, and any that converged was relaxed down both sides, until saddles, or NEBs with no hump, joined the two ends, or a few rounds had run. The lowest hops found are given, with each sort of end in turn. Rates are from harmonic transition-state theory with quantum modes and no thermal expansion, times Skodje and Truhlar's tunnelling factor for a parabolic barrier. A prefactor is one saddle's rate divided by exp(−barrier/kT), so it includes the zero-point energy, which the barrier leaves out. Every method's rate has r²SCAN's prefactor, in which any other mode within 15 cm⁻¹ of zero counts as 15. The modes are the whole cell's, at the lower cutoff. Structures and charges are r²SCAN's. A way that was still unjoined after a few rounds of NEBs was dropped, unless those put it under every joined hop, in which case more were run. In, Ga and Zn count as bonded to O, F or N within 2.65, 2.35 and 2.5 Å, and to Cl within 0.35 more. Two anions are bonded within 2.1 Å, or 2.3 with Cl. A metal's count of O leaves out an added O₂. Its bond to O is broken or made if it passes that length by 0.15 Å on both sides.", "film's_making": "The film is modelled by 8 cubic, periodic and stoichiometric cells of 162 atoms, with no surface and no hydrogen of their own. A learned potential cooled each from a melt, at 10 K/ps from 1,900 to 700 K, at no pressure. r²SCAN relaxed the cells to zero pressure, though a cube keeps a shear stress of about 1 GPa, and aged them: it put a vacancy (neutral, and +2) or a proton at each O, or a hydride beside each metal atom, relaxed, undid that and relaxed again, and kept any form that was over 0.04 eV lower with no O–O or metal–metal bond. A wider search can still find lower ones. A sputtered or ALD film isn't made so, and its structure may differ.", "known_errors": "At 14 sites of seven such defects in two compositions, r²SCAN's search was repeated with about twice the starts and paths. Two, of F and Cl in an O's place, found lower starts and hadn't ended. Of the others' 14 lowest barriers, eight stayed within 0.05 eV, and six fell, by 3 to 23%, so a lower hop is often missed. Converged again in cells four times as large, in r²SCAN at the lower cutoff, 13 barriers moved by 0.06 eV (root mean square; 4% of their mean), and one of them by about 20%. Another, which moves 26 atoms, didn't converge there. At the same structures, 94 r²SCAN barriers, none of them O₂'s, differed in VASP by 0.05 eV (root mean square; 4% of their mean), and the oxide ion's by 9%. Against the RPA at the same structures, 131 barriers of F, Cl, N₂ and the oxide ion differed by 8% in r²SCAN, 4% in HSE06, 5% in DD-PBE0 and 14% in HISS (root mean squares, over their mean of 1.3 eV). These defects' prefactors weren't tested, and nor was the harmonic approximation.", "lab_check": "We know of no measured barrier or rate that is surely this defect's, so these values are unchecked.", "cell": {"atoms": "Ga36 Zn36 O90", "side_Å": 12.65, "film's_density_g/cm³": 5.17}, "site": "cell 8, site 98, an O that was chosen at random, apart from its cell's others", "charges": [{"charge": "−1", "start": {"it_is": "a fluoride ion", "its_anions": [{"atom": "F", "its_metals_(and_how_many_O_each_has)": "Zn at 1.96 Å (3 O), Ga at 1.98 Å (4 O), Zn at 2.22 Å (4 O)", "Bader_charge_e": -0.79}]}, "search": "21 relaxations at neighbouring places, 18 NEBs and 20 saddles, some of which may be the same", "hops": [{"hop": "F moves to another place", "its_move_Å": 2.57, "its_metals": {"kept": "none", "lost": "GaZn2", "gained": "Zn2"}, "saddles_on_the_way": 2, "film's_change": {"furthest_move": "F by 2.57 Å", "move_over_0.5_Å": "1 F"}, "saddle": {"its_unstable_mode_moves_most": "F", "its_anions": [{"atom": "F", "its_metals_(and_how_many_O_each_has)": "Zn at 2.16 Å (4 O), Ga at 2.22 Å (4 O)", "Bader_charge_e": -0.81}], "atoms_within_3.5_Å_of_the_moving_F_xyz": "F 0.00 0.00 0.00; Zn 0.16 0.85 1.98; Ga 2.01 -0.61 0.72; O 0.82 -1.05 2.08; Zn -2.31 -1.06 0.22; O 2.11 1.27 1.02; O -2.01 -1.22 -1.66; O 2.67 -0.49 -1.04; Zn 2.27 1.57 -0.96; O -1.78 1.75 -1.75; O -1.16 2.28 1.69; Ga -0.20 -2.58 1.89; O -2.45 -0.32 2.11; O 0.91 -2.79 -1.57; O 1.10 2.05 -2.43; Ga -0.74 -2.36 -2.37; O -1.71 -2.88 0.87; O 0.32 -1.10 -3.31", "imaginary_wavenumber_cm⁻¹": 102}, "end": {"it_is": "a fluoride ion", "its_anions": [{"atom": "F", "its_metals_(and_how_many_O_each_has)": "Zn at 2.00 Å (4 O), Zn at 2.08 Å (4 O)", "Bader_charge_e": -0.79}]}, "end_over_the_start_eV": {"r²SCAN": 0.64, "HSE06": 0.64, "DD-PBE0": 0.67, "HISS": 0.71, "HSE06, relaxed": 0.64}, "barrier_eV": {"r²SCAN": 0.82, "HSE06": 0.88, "DD-PBE0": 0.97, "HISS": 1.1, "HSE06, relaxed": 0.87}, "barrier's_range_across_methods": {"eV": 0.28, "percent_of_their_mean": 30}, "zero-point_change_eV": -0.07, "other_saddles_that_slow_it": [{"over_r²SCAN's_highest_eV": {"r²SCAN": -0.08, "HSE06": -0.12, "DD-PBE0": -0.14, "HISS": -0.19}, "imaginary_wavenumber_cm⁻¹": 72, "zero-point_change_eV": -0.05, "prefactor_THz": {"100 °C": 15.0, "250 °C": 12.0, "400 °C": 11.0}}], "rates": {"100 °C": {"prefactor_THz": 66.0, "log10_of_the_rate_per_second": {"r²SCAN": 2.6, "HSE06": 1.9, "DD-PBE0": 0.7, "HISS": -1.0, "HSE06, relaxed": 2.0}, "range_in_decades": 3.6}, "250 °C": {"prefactor_THz": 50.0, "log10_of_the_rate_per_second": {"r²SCAN": 5.6, "HSE06": 5.1, "DD-PBE0": 4.3, "HISS": 3.1, "HSE06, relaxed": 5.2}, "range_in_decades": 2.5}, "400 °C": {"prefactor_THz": 44.0, "log10_of_the_rate_per_second": {"r²SCAN": 7.2, "HSE06": 6.9, "DD-PBE0": 6.3, "HISS": 5.4, "HSE06, relaxed": 6.9}, "range_in_decades": 1.9}}, "notes": ["Its rates count the other saddle given too, while the barrier and the prefactor beside them are those of r²SCAN's highest alone. A height over it is from single points at both saddles, as the search left them, with spin tested only at a narrow gap. Relaxed HSE06 takes HSE06's."]}, {"hop": "F moves to another place", "its_move_Å": 3.35, "its_metals": {"kept": "none", "lost": "GaZn2", "gained": "GaZn"}, "saddles_on_the_way": 1, "film's_change": {"furthest_move": "F by 3.35 Å", "move_over_0.5_Å": "1 F and 3 O", "bonds_broken": "1 Ga–O"}, "saddle": {"its_unstable_mode_moves_most": "F", "its_anions": [{"atom": "F", "its_metals_(and_how_many_O_each_has)": "Ga at 1.93 Å (4 O), Zn at 2.14 Å (4 O), Ga at 2.26 Å (4 O)", "Bader_charge_e": -0.8}], "atoms_within_3.5_Å_of_the_moving_F_xyz": "F 0.00 0.00 0.00; Ga -0.62 -1.18 1.39; Zn -1.41 -0.50 -1.54; Ga 0.07 2.09 -0.85; O 1.22 -0.56 1.91; O -2.25 -0.95 0.38; O -1.61 1.43 -1.30; O 0.35 -0.97 -2.35; O 1.80 1.36 -1.30; O 0.84 2.41 0.94; Zn -2.70 1.02 0.31; Ga 1.66 1.20 2.06; Ga 1.74 0.11 -2.63; O -1.98 1.96 1.92; O -0.32 -3.01 1.57; O -1.24 -0.73 3.12", "imaginary_wavenumber_cm⁻¹": 61}, "end": {"it_is": "a fluoride ion", "its_anions": [{"atom": "F", "its_metals_(and_how_many_O_each_has)": "Ga at 1.94 Å (4 O), Zn at 2.22 Å (4 O)", "Bader_charge_e": -0.81}]}, "end_over_the_start_eV": {"r²SCAN": 1.03, "HSE06": 1.07, "DD-PBE0": 1.13, "HISS": 1.25, "HSE06, relaxed": 1.07}, "barrier_eV": {"r²SCAN": 1.38, "HSE06": 1.41, "DD-PBE0": 1.44, "HISS": 1.53, "HSE06, relaxed": 1.4}, "barrier's_range_across_methods": {"eV": 0.16, "percent_of_their_mean": 11}, "zero-point_change_eV": -0.01, "rates": {"100 °C": {"prefactor_THz": 4.9, "log10_of_the_rate_per_second": {"r²SCAN": -5.9, "HSE06": -6.3, "DD-PBE0": -6.8, "HISS": -8.0, "HSE06, relaxed": -6.3}, "range_in_decades": 2.1}, "250 °C": {"prefactor_THz": 4.8, "log10_of_the_rate_per_second": {"r²SCAN": -0.6, "HSE06": -0.9, "DD-PBE0": -1.2, "HISS": -2.1, "HSE06, relaxed": -0.8}, "range_in_decades": 1.5}, "400 °C": {"prefactor_THz": 4.7, "log10_of_the_rate_per_second": {"r²SCAN": 2.4, "HSE06": 2.2, "DD-PBE0": 1.9, "HISS": 1.2, "HSE06, relaxed": 2.2}, "range_in_decades": 1.2}}}], "barriers_of_the_other_hops_that_were_found,_in_r²SCAN_at_the_lower_cutoff_eV": [1.72, 2.06, 2.19, 2.56]}], "note_on_the_runs": "A run of rough relaxations has up to four, with the time of all and the steps of the longest.", "run_times": ["rough r²SCAN relaxations of a search, in our DFT code, 6 runs (163 atoms): 215 to 940 s each on 4 vCPUs (Intel Xeon).", "rough r²SCAN bands, with their saddles and descents, in our DFT code, 18 runs (163 atoms): 245 to 2,223 s each on 4 vCPUs (AMD EPYC, AMD EPYC 9755, Intel Xeon).", "r²SCAN saddle search and single point, in our DFT code, 2 runs (163 atoms): 479 s each on 8 vCPUs (Intel Xeon).", "single points in HSE06, DD-PBE0, HISS, with the search for lower states, in our DFT code, 4 runs (163 atoms): 39 to 64 s each on one H100.", "HSE06 saddle search and single point, in our DFT code, 2 runs (163 atoms): 26 to 30 s each on one H100.", "r²SCAN relaxation and single point, in our DFT code, 2 runs (163 atoms): 216 to 367 s each on 8 vCPUs (AMD EPYC 9755, Intel Xeon).", "HSE06 relaxation and single point, in our DFT code, 2 runs (163 atoms): 21 s each on one H100.", "the whole cell's rough r²SCAN force constants, by finite differences, in our DFT code, 4 runs (163 atoms): 184 to 219 s each on one H100.", "single points in r²SCAN, HSE06, DD-PBE0, HISS, with the search for lower states, in our DFT code, 2 runs (163 atoms): 46 to 48 s each on one H100."]}